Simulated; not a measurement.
{"property": "segregation of a dopant, solute or vacancy to a planar fault", "host": "GaN", "host_structure": "wurtzite", "fault": "inversion domain boundary of the type IDB* on (1 0 -1 0)", "guest": "interstitial Cu, at a charge of +1", "series": ["Interstitials at the inversion domain boundary of the type IDB* on (1 0 -1 0) in wurtzite GaN"], "definition": "A segregation energy is that of the cell with the guest at a site, less that with it at the reference, 5.5 Å from the fault's middle. A negative one means that the fault binds the guest. The two elements change places across the boundary, and one side is shifted by c/2, so that as built no like atoms bond. The cell has a uniform background of opposite charge, and no free carriers. The record is for this charge alone, which needn't be the stable one.", "method": "r²SCAN, with plane waves and PAW, in a fixed periodic cell of 288 sites, in which the faults lie 17 Å apart and the guest 9.6 Å from its images. The learned potential PET-MAD, which knows no charge, relaxed 41 starts, in the empty spheres and bonds near the fault and far from it. r²SCAN relaxed every atom from 22 starts, among them the potential's lowest forms, shaken and without symmetry. The plane waves faded out smoothly about a cutoff of 510 eV, with Gaussian smearing of 0.01 eV, and energies are taken to zero width. The k-mesh was 2×2×1, shifted off Γ. The DFT code's search for lower electronic states ran on each final structure, and included magnetic ones. HSE06 and PBEsol repeated the main sites as single points on r²SCAN's structures, at 480 and 480 eV. The structures were scaled by 1.000 for PBEsol, which brings the pure host to that functional's own volume. There is no spin–orbit coupling, and no vibration or temperature. Neighbours are listed out to 2.37 Å, or to 1.22 times the nearest one's distance if that is more.", "known_errors": "No segregation energy has been checked against a measurement. Wider or longer cells moved ten guests' energies by 0.003 eV (3%) on average, and at most by 0.019. A search with about three times the starts, and harder shakes, changed one of 32 cases drawn at random by over 0.01 eV: an interstitial H, by 0.08. None of those guests had a lone pair.", "segregation_energy_on_the_lowest_site_found_in_the_fault's_own_layers_eV": {"r2SCAN": -1.018, "HSE06": -0.944, "PBEsol": -0.952}, "agreement": "The methods agree on the sign. They span 0.074, or 8% of their mean size.", "sites": [{"height_ang": 0.0, "segregation_energy_eV": {"r2SCAN": -1.018, "HSE06": -0.944, "PBEsol": -0.952}, "r2SCAN": {"neighbours_ang": "2 N at 1.876, 2 Ga at 2.251", "bader_charge_e": 0.45, "gap_on_a_mesh_that_misses_the_band_edges_eV": 2.98}}, {"height_ang": 0.17, "segregation_energy_eV": {"r2SCAN": 0.745}, "r2SCAN": {"neighbours_ang": "2 N at 2.011, 2 Ga at 2.266, 2 Ga at 2.285, 2 N at 2.324, 1 Ga at 2.352", "bader_charge_e": 0.5, "gap_on_a_mesh_that_misses_the_band_edges_eV": 2.78}}, {"height_ang": -1.99, "segregation_energy_eV": {"r2SCAN": -0.598}, "r2SCAN": {"neighbours_ang": "1 N at 1.965, 2 N at 2.229, 1 Ga at 2.258", "bader_charge_e": 0.49, "gap_on_a_mesh_that_misses_the_band_edges_eV": 2.92}}, {"height_ang": 2.72, "segregation_energy_eV": {"r2SCAN": -0.062}, "r2SCAN": {"neighbours_ang": "1 N at 1.972, 2 N at 2.013, 2 Ga at 2.367, 1 Ga at 2.373, 2 Ga at 2.397", "bader_charge_e": 0.46, "gap_on_a_mesh_that_misses_the_band_edges_eV": 2.91}}, {"height_ang": 2.83, "segregation_energy_eV": {"r2SCAN": 0.123}, "r2SCAN": {"neighbours_ang": "1 N at 1.979, 2 N at 2.016, 1 Ga at 2.354, 2 Ga at 2.370, 1 Ga at 2.383, 2 Ga at 2.391", "bader_charge_e": 0.47, "gap_on_a_mesh_that_misses_the_band_edges_eV": 2.9}}, {"height_ang": -5.53, "role": "the reference", "stands_at_eV": 0.0, "r2SCAN": {"neighbours_ang": "2 N at 1.986, 1 N at 1.994, 2 Ga at 2.354, 1 Ga at 2.365, 3 Ga at 2.406", "bader_charge_e": 0.46, "gap_on_a_mesh_that_misses_the_band_edges_eV": 2.92}}, {"height_ang": -5.54, "segregation_energy_eV": {"r2SCAN": 0.005}, "r2SCAN": {"neighbours_ang": "3 N at 1.993, 2 Ga at 2.361, 1 Ga at 2.374, 3 Ga at 2.400", "bader_charge_e": 0.46, "gap_on_a_mesh_that_misses_the_band_edges_eV": 2.92}}, {"height_ang": -8.29, "segregation_energy_eV": {"r2SCAN": 0.001}, "r2SCAN": {"neighbours_ang": "3 N at 1.991, 2 Ga at 2.358, 1 Ga at 2.371, 3 Ga at 2.402", "bader_charge_e": 0.46, "gap_on_a_mesh_that_misses_the_band_edges_eV": 2.93}}], "clean_fault_r2SCAN": {"energy_mJ_per_m2": 323, "expansion_along_the_normal_ang": 0.044, "volume_for_each_site_ang3": 11.41}, "perfect_crystal_r2SCAN": {"space_group": "P6_3mc (186)", "unstrained_cell_to_which_the_indices_refer": {"a_ang": 3.184, "b_ang": 3.184, "c_ang": 5.184, "alpha": 90.0, "beta": 90.0, "gamma": 120.0}, "bulk_modulus_at_fixed_shape_and_sites_GPa": 197, "unstrained_gap_eV": 2.37}, "structures_r2SCAN": {"about": "The atoms are those nearest the guest, in Å from it, with z along the fault's normal.", "cell_ang": [[9.551, 0.0, 0.0], [0.0, 10.369, 0.0], [0.0, 0.0, 33.174]], "at_a_height_of_0.0_ang": ["Cu 0.000 0.000 0.000", "N 0.000 -1.575 1.018", "N 0.000 1.576 -1.017", "Ga 0.000 -1.860 -1.268", "Ga 0.000 1.861 1.267", "Ga -1.626 -0.931 1.914", "Ga -1.626 0.932 -1.914", "Ga 1.627 -0.931 1.914", "Ga 1.627 0.932 -1.914", "N -1.610 -1.048 -1.943", "N -1.610 1.048 1.943", "N 1.611 -1.048 -1.943", "N 1.611 1.048 1.943"], "at_the_reference": ["Cu 0.000 0.000 0.000", "N 1.640 -0.592 -0.951", "N -1.640 -0.591 -0.951", "N 0.000 -0.591 1.904", "Ga 1.693 -1.301 0.992", "Ga -1.693 -1.301 0.992", "Ga 0.000 -1.299 -1.976", "Ga 1.653 1.457 -0.965", "Ga 0.000 1.454 1.917", "Ga -1.653 1.457 -0.965", "N 1.600 2.028 0.923", "N -1.600 2.028 0.923", "N 0.000 2.030 -1.859"]}, "run_times": ["r²SCAN relaxation of the perfect crystal, in the DFT code (4 atoms): 12 s on 8 vCPUs (AMD EPYC).", "a search of a boundary's structures on the learned potential PET-MAD (48 atoms): 48 s on 16 vCPUs (AMD EPYC).", "r²SCAN relaxation of a fault, with single points of it and of the perfect crystal, in the DFT code (48 atoms): 442 s on 16 vCPUs (AMD EPYC).", "a search of a guest's sites and forms on the learned potential PET-MAD (288 atoms): 634 s on 16 vCPUs (AMD EPYC).", "r²SCAN runs of the wide cell without a guest, in the DFT code, 2 runs (288 atoms): 30 to 311 s each on 16 vCPUs (AMD EPYC, Intel Xeon).", "r²SCAN relaxation and single point of a guest at one site, in the DFT code, 22 runs (289 atoms): 637 to 3,177 s each on 16 vCPUs (AMD EPYC, Intel Xeon).", "HSE06 single points on r²SCAN's structures, in the DFT code (289 atoms): 1,547 s on 32 vCPUs (AMD EPYC).", "PBEsol search for the perfect crystal's volume, in the DFT code (4 atoms): 4 s on 8 vCPUs (AMD EPYC).", "PBEsol single points on r²SCAN's structures, in the DFT code, 2 runs (289 atoms): 568 to 975 s each on 16 vCPUs (AMD EPYC 9755, Intel Xeon Platinum 8488C)."]}